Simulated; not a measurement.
{"property": "structure and energy of a dislocation's core", "host": "BP", "host_structure": "zinc-blende", "dislocation": "perfect screw dislocation", "burgers_vector": "1/2⟨110⟩, 3.21 Å long", "line": "⟨110⟩", "form": "glide set, reconstructed with a double period", "series": "The perfect screw dislocation by host and by form, and the dislocations of BP.", "cell": "A periodic cell of 288 atoms, 6.4 Å long along the line, has two straight dislocations of opposite sign. Each lies 16 Å from the nearest other, and the cell was strained to cancel its mean stress, except along the line. They were begun undissociated, and the cell is too small for widely split partials.", "method": "Plane-wave PAW DFT, at 0 K, with no vibrations or spin–orbit coupling. Every run has a cutoff of 330 eV (the middle of its fade, and below the program's default for many elements) and Gaussian smearing of 0.01 eV. r²SCAN relaxed the structures, at its own lattice. The values in HSE06 and a dielectric-dependent r²SCAN hybrid (11.4% exact exchange, which is 1/ε∞ in r²SCAN) are single points on those. Each supercell's energy follows the DFT code's search for lower electronic states, magnetic ones included. Forces are under 0.005 eV/Å on a 1×1×2 k-mesh that is shifted by a quarter step. The final energies and bands are on Γ-centred meshes, of 1×1×6 in r²SCAN, and 1×1×4 in HSE06 and the dielectric-dependent r²SCAN hybrid.", "search": "Classical potentials, fitted to other crystals of this sort or to this one, relaxed 7580 starts from elasticity, some after heating. DFT relaxed 2 of their low or well-known forms. It also relaxed 2 from further searches in this crystal or its relatives, by DFT or with a potential's help. The learned potential PET-MAD then relaxed 320 random leaps from the lowest, and DFT relaxed none of its other forms. Only neutral, stoichiometric cells of this period were tried.", "definition": "Energies are for each Å of one dislocation, as the mean of the two. The excess is over the same atoms in the perfect crystal, and depends on this cell. The core's energy is that less the array's anisotropic elastic energy, such that a lone dipole of width d along x has 2 E_core + 2 K ln(d/b). So it depends on the choice of b as the core's radius. The excess volume is the cell's over the crystal's for the same atoms, at the crystal's length along the line. Forms are compared by the core's energy, with r²SCAN's elastic energies in every method.", "known_errors": "This kind of calculation missed its check against measurements. Only 4 of 11 HSE06 level depths were within a factor of 1.5 (median error 61%), and those of partials in CdTe, ZnSe and GaN, which charge each other in these cells, were 680–850% too deep. r²SCAN matched 9 of 11 imaged forms, no better than guessing, missing AlN's edge and GaN's mixed core. Two spacings in CdTe were 1% and 11% too wide. Energies and bond lengths are unchecked. For the lowest forms of 12 partials and Lomer dislocations, a cell with 1.8 times the atoms changed the core's energy by 0.005 eV/Å (2%) on average, and the array's HSE06 gap by 0.05 eV (5%). Split and metallic cores can change several times as much. In 19 random cases, twice as many leaps from another seed found a lower form twice, by up to 0.015 eV/Å (4%), and once missed the first search's, by 0.07 eV/Å (12%). In 58 tests of r²SCAN, PBEsol and RPBE on small cells, these settings gave forces within 0.5% of those at 600 eV with the default cores.", "doubts": ["Some of these results are doubtful; see the notes after them."], "excess_energy_eV_per_ang": {"r²SCAN": 1.71, "HSE06": 1.733, "dielectric-dependent r²SCAN hybrid": 1.759}, "in_r²SCAN": {"core_energy_eV_per_ang": 0.814, "elastic_energy_eV_per_ang": 0.896, "prefactor_K_eV_per_ang": 0.862, "excess_volume_ang3_per_ang": 2.3, "crystal": {"lattice_ang": {"a": 4.536}, "stiffness_GPa": {"C11": 362, "C12": 73, "C44": 198}}}, "forms": {"energy_over_r²SCAN's_lowest_form_eV_per_ang": {"a bonding from a further search, split or spread over 7 Å": {"r²SCAN": 0.0, "HSE06": 0.0, "dielectric-dependent r²SCAN hybrid": 0.0}, "glide set, reconstructed with a double period": {"dielectric-dependent r²SCAN hybrid": 0.1}}}, "Kohn_Sham_levels": {"about": "In eV above the perfect crystal's valence edge, as the potential at the atoms farthest from the cores places it, and at the mesh's k-points. Each lowest_empty_level includes any fall that r²SCAN finds on a mesh with 3×3 points across the line, which catches valleys away from Γ. They include the shifts from the array's strain. Where has_gap is false, bands overlap or are partly filled. bands has up to four filled and four empty ones that reach into the gap (in a magnetic cell each is one spin's), each as its lowest and highest level, its filling, and at its end nearest mid-gap its shares within 2.3 bonds of each core (where an even spread gives 0.11).", "r²SCAN": {"crystal's_gap": 1.42, "highest_filled_level": 0.16, "lowest_empty_level": 1.11, "has_gap": true}, "HSE06": {"crystal's_gap": 1.96, "highest_filled_level": 0.16, "lowest_empty_level": 1.66, "has_gap": true, "bands": [[-0.44, 0.05, 1.0, 0.11, 0.11], [-0.43, 0.16, 1.0, 0.08, 0.08], [1.68, 1.96, 0.0, 0.1, 0.19], [1.76, 1.99, 0.0, 0.16, 0.14], [1.78, 2.42, 0.0, 0.25, 0.11]]}, "dielectric-dependent r²SCAN hybrid": {"crystal's_gap": 2.0, "highest_filled_level": 0.17, "lowest_empty_level": 1.7, "has_gap": true}}, "structure_in_r²SCAN": {"about": "z is along the line, and y normal to {111}. The atoms nearest to a core are given as element, x, y and z in Å from its middle, and Löwdin charge in e (less the cell's mean). Atoms count as bonded within 1.2 times the crystal's bond, and like ones that share no unlike neighbour within 1.22 times their covalent radii's sum and 1.4 bonds (1.5 if both lack a neighbour).", "cell_ang": [[16.99, -15.75, 1.6], [16.57, 15.75, -1.6], [0.0, 0.0, 6.42]], "one of the two cores": {"period_ang": 6.42, "in_6.42_ang_of_line": {"rings_of_3_4_5_or_7_atoms": {"5": 4, "7": 8}, "atoms_without_their_four_usual_neighbours": {"B bonded to 1 B and 3 P": 2, "P bonded to 3 B and 1 P": 2}}, "shortest_and_longest_bonds_ang": {"B–P": [1.88, 2.14], "P–P": [2.48, 2.48], "B–B": [1.94, 1.94]}, "least_and_greatest_bond_angle_deg": [90, 127], "least_and_greatest_Voronoi_volume_percent_over_the_crystal's": [-4.2, 14.0], "atoms": ["B -0.62 0.41 0.32 -0.55", "B -0.60 0.45 2.26 -0.55", "P 0.75 -0.49 3.26 0.56", "P 0.71 -0.53 5.73 0.56", "P -2.30 -0.31 3.10 0.56", "P -0.51 2.27 5.89 0.56", "P -2.36 -0.33 0.03 0.65", "P -0.51 2.34 2.54 0.65", "B 2.45 0.22 6.32 -0.62", "B 0.64 -2.38 2.67 -0.62", "B 2.51 0.25 3.20 -0.64", "B 0.64 -2.45 5.79 -0.64", "B -2.23 -2.27 3.60 -0.59", "B 1.36 2.88 5.39 -0.59", "B -2.23 -2.29 0.42 -0.60", "B 1.38 2.89 2.15 -0.60", "P 2.36 2.18 0.41 0.60", "P -1.23 -2.97 2.17 0.60", "B -3.20 0.34 4.72 -0.61", "P 2.35 2.20 3.63 0.59", "P -1.25 -2.98 5.36 0.59", "B -1.42 2.90 4.26 -0.61", "B -3.35 0.33 1.52 -0.63", "B -1.47 3.05 1.05 -0.63", "P 3.36 -0.43 1.50 0.64", "P 1.57 -3.02 1.07 0.64", "P 3.47 -0.43 4.72 0.66", "P 1.60 -3.12 4.26 0.66"]}}, "notes_on_the_results": {"doubts": ["The lowest form here is split into two 30° partials, side by side. "]}, "run_times": ["r²SCAN relaxations of a clean dipole's atoms and cell, in the DFT code, 2 runs (288 atoms): 333 to 392 s each on 8 vCPUs (AMD EPYC, Intel Xeon).", "r²SCAN band edges of a clean dipole, in the DFT code, 2 runs (288 atoms): 18 to 38 s each on 16 vCPUs (AMD EPYC).", "r²SCAN band edges of a clean dipole, in the DFT code (288 atoms): 16 s on one H200.", "r²SCAN single point of a clean dipole, with a search for lower electronic states, in the DFT code (288 atoms): 136 s on 16 vCPUs (AMD EPYC).", "HSE06 single point of a clean dipole, with a search for lower electronic states, in the DFT code (288 atoms): 26 s on one H200.", "dielectric-dependent r²SCAN hybrid single point of a clean dipole, with a search for lower electronic states, in the DFT code (288 atoms): 29 s on one H100.", "a search for other forms of the cores, with the learned potential PET-MAD, 2 runs (288 atoms): 445 to 472 s each on 16 vCPUs (Intel Xeon).", "r²SCAN single point of the perfect supercell, with a search for lower electronic states, in the DFT code (288 atoms): 88 s on 16 vCPUs (AMD EPYC).", "HSE06 single point of the perfect supercell, with a search for lower electronic states, in the DFT code (288 atoms): 17 s on one H200.", "dielectric-dependent r²SCAN hybrid single point of the perfect supercell, with a search for lower electronic states, in the DFT code (288 atoms): 36 s on one H100."]}